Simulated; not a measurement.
{"property": "how strain changes a point defect's energies", "host": "orthorhombic Si2N2O", "formula": "Si2N2O", "defect": "Mn on a site of Si", "symbol": "Mn_Si", "method": "Plane-wave PAW DFT, in a supercell of 160 sites with one k-point away from Γ, Gaussian smearing of 0.01 eV and no symmetry, at 0 K and without vibrations, dispersion or spin–orbit coupling. Each charge starts from its own lowest site, structure and spin, which a search of many sites, rebonded shapes and random moves had found in r²SCAN and HSE06, without strain. HSE06 relaxed the atoms to 0.005 eV/Å without strain, and to 0.01 at each strain of the series. DD-r²SCAN and r²SCAN each moved the atoms again, without strain. Each method has its own lattice and elastic constants, and its cutoff's middle is 510 eV in HSE06, 570 eV in DD-r²SCAN and 570 eV in r²SCAN. DD-r²SCAN is a dielectric-dependent global hybrid on r²SCAN, whose 31.1% of exact exchange is the inverse of r²SCAN's optical permittivity. Each relaxed cell was searched for lower electronic states, with an open shell's net spin held. A strained one starts from the unstrained structure and magnetic order, so another form may come lower under strain. Dipoles come from the stress less the perfect supercell's, averaged over the defect's own symmetry. Charged formation energies have Kumagai and Oba's correction, with r²SCAN's static permittivity and its slope in the strain. Their dipoles take the band edge's own slope, in place of the program's estimated offset.", "known_error": "Against measurements, and as a share of their mean size, HSE06 missed the volumes of 12 dopants in Si, Ge, GaAs and diamond by 20% on average, the pressure shifts of 16 levels in Si, Ge, GaAs and InP by 19%, and the traceless dipoles of 6 defects in Si and diamond by 26%, with every clear sign right. Most of those levels' shifts are largely the band's own. No other host was checked, and so no oxide or nitride.", "definitions": "Strain and stress are positive in tension. The conventional cell's a lies along x and its b in the plane of x and y, and tensors are listed as xx, yy, zz, yz, xz and xy. The elastic dipole is minus the formation energy's slope in the strain, with the atoms' chemical potentials fixed. The relaxation volume is that energy's slope in the pressure, where 1 Å³ is 6.24 meV/GPa. It's the crystal's change of volume at a fixed number of sites. An atom's listed neighbours are only its nearest, and may leave out bonds that are over about a tenth longer. A charged defect's values depend on where its electrons go, and have the Fermi level tied to the valence band's top unless they name the conduction band. Where a strain splits either edge, dipoles and slopes take its mean, while the series takes the highest valence state and the lowest conduction one. Under biaxial strain the crystal is a film on the named plane with a free face, and under uniaxial stress a bar along the named direction with free sides, both by linear elasticity. The values hold only for the printed form and its copies under the host's symmetry. Any form on an unlike site or along an unlike bond wasn't strained, though it can lie close in energy and have slopes of the other sign.", "notes": ["By the search it can also take the charge +1, at which it wasn't strained.", "All the methods share a supercell and k-point that needn't have the host's symmetry. Where an unpaired electron has nearly equal orbitals to choose from, that can pick one or turn the dipole."], "host_crystal": {"space_group": "Cmc2_1", "a_b_c_Å": {"HSE06": [8.887, 5.506, 4.857], "DD-r²SCAN": [8.832, 5.474, 4.829], "r²SCAN": [8.885, 5.501, 4.856]}, "volume_per_atom_Å3": {"HSE06": 11.88, "DD-r²SCAN": 11.67, "r²SCAN": 11.87}, "bulk_modulus_GPa": {"HSE06": 143, "DD-r²SCAN": 147, "r²SCAN": 134}, "elastic_constants_in_HSE06_GPa": {"C11": 337, "C12": 91, "C13": 59, "C22": 260, "C23": 39, "C33": 337, "C44": 143, "C55": 64, "C66": 80}, "band_gap_eV": {"HSE06": 6.59, "DD-r²SCAN": 8.2, "r²SCAN": 5.63}, "gap_under_pressure_meV_per_GPa": {"HSE06": 57.8, "DD-r²SCAN": 63.2, "r²SCAN": 66.4}, "dipole_to_add_per_unit_charge_for_the_conduction_band_in_HSE06_eV": [11.1, 5.8, 9.1, 0.0, 0.0, 0.0]}, "states": [{"charge": 0, "net_spin_μB": 3, "structure_in_HSE06": {"point_group_within_0.04_Å": "1", "in_words": "One Mn has 1 O at 1.77 Å and 3 N at 1.81 to 1.84 Å, and lies on a site of Si, which in the perfect crystal has 4 neighbours at a mean 1.70 Å. The host's other largest moves are O by 0.35 Å. The largest moments, in μB, are 2.73 on Mn.", "nearest_atoms_Å": ["Mn 0.00 0.00 0.00", "O 1.64 0.41 -0.54", "N -0.47 -1.57 -0.76", "N -1.08 1.24 -0.79", "N -0.57 -0.22 1.73"]}, "Bader_charges_and_volumes_in_HSE06": "Mn +1.82 e and 8.6 Å³; the perfect host's N -2.39 e and 17.4 Å³; the perfect host's O -1.69 e and 17.7 Å³; the perfect host's Si +3.24 e and 3.0 Å³", "elastic_dipole_eV": {"HSE06": [6.8, 2.0, 3.0, -1.4, -2.8, 0.5], "DD-r²SCAN": [7.5, 1.7, 2.8, -1.3, -3.1, 0.4], "r²SCAN": [6.3, 1.7, 3.3, -1.3, -2.8, 0.4]}, "relaxation_volume_Å3": {"HSE06": 4.0, "DD-r²SCAN": 3.9, "r²SCAN": 4.1}, "slopes_of_the_formation_energy": {"meV_per_%_of_biaxial_strain": {"(0 0 1)": {"HSE06": -78, "DD-r²SCAN": -85, "r²SCAN": -72}}, "meV_per_%_of_strain_under_uniaxial_stress": {"[1 0 0]": {"HSE06": -57, "DD-r²SCAN": -66, "r²SCAN": -54}}}}, {"charge": -1, "net_spin_μB": 4, "structure_in_HSE06": {"point_group_within_0.04_Å": "1", "in_words": "One Mn has 1 O at 1.81 Å and 3 N at 1.87 to 1.97 Å, and lies 0.18 Å from a site of Si, which in the perfect crystal has 4 neighbours at a mean 1.70 Å. The host's other largest moves are O by 0.46 Å. The largest moments, in μB, are 3.56 on Mn.", "nearest_atoms_Å": ["Mn 0.00 0.00 0.00", "O 1.62 0.43 -0.67", "N -0.64 -0.23 1.74", "N -0.43 -1.70 -0.80", "N -1.21 1.30 -0.84"]}, "Bader_charges_and_volumes_in_HSE06": "Mn +1.71 e and 9.7 Å³", "elastic_dipole_eV": {"HSE06": [12.1, 8.6, 7.2, -1.5, -3.7, -0.7], "DD-r²SCAN": [13.0, 8.8, 7.4, -1.6, -4.0, -0.7], "r²SCAN": [11.5, 8.3, 7.5, -1.4, -3.7, -0.7]}, "relaxation_volume_Å3": {"HSE06": 10.1, "DD-r²SCAN": 10.3, "r²SCAN": 10.6}, "relaxation_volume_with_the_Fermi_level_at_the_conduction_band_Å3": {"HSE06": 0.8, "DD-r²SCAN": 0.2, "r²SCAN": 0.0}, "slopes_of_the_formation_energy": {"meV_per_%_of_biaxial_strain": {"(0 0 1)": {"HSE06": -185, "DD-r²SCAN": -198, "r²SCAN": -180}}, "meV_per_%_of_strain_under_uniaxial_stress": {"[1 0 0]": {"HSE06": -83, "DD-r²SCAN": -91, "r²SCAN": -81}}}}, {"charge": -2, "net_spin_μB": 5, "structure_in_HSE06": {"point_group_within_0.04_Å": "1", "in_words": "One Mn has 1 O at 1.92 Å and 3 N at 2.00 to 2.03 Å, and lies 0.19 Å from a site of Si, which in the perfect crystal has 4 neighbours at a mean 1.70 Å. The host's other largest moves are O by 0.56 Å, N by 0.35 Å and N by 0.32 Å. The largest moments, in μB, are 4.41 on Mn and 0.10 on O.", "nearest_atoms_Å": ["Mn 0.00 0.00 0.00", "O 1.76 0.56 -0.53", "N -0.48 -0.25 1.92", "N -1.36 1.25 -0.83", "N -0.47 -1.80 -0.81", "N 4.27 1.10 -0.74"]}, "Bader_charges_and_volumes_in_HSE06": "Mn +1.42 e and 11.2 Å³", "elastic_dipole_eV": {"HSE06": [20.3, 10.4, 15.4, -1.6, -1.7, 0.2], "DD-r²SCAN": [21.6, 10.6, 15.8, -1.7, -1.9, 0.2], "r²SCAN": [19.6, 10.3, 15.4, -1.5, -1.7, 0.3]}, "relaxation_volume_Å3": {"HSE06": 16.3, "DD-r²SCAN": 16.5, "r²SCAN": 17.2}, "relaxation_volume_with_the_Fermi_level_at_the_conduction_band_Å3": {"HSE06": -2.2, "DD-r²SCAN": -3.8, "r²SCAN": -4.1}, "slopes_of_the_formation_energy": {"meV_per_%_of_biaxial_strain": {"(0 0 1)": {"HSE06": -262, "DD-r²SCAN": -280, "r²SCAN": -261}}, "meV_per_%_of_strain_under_uniaxial_stress": {"[1 0 0]": {"HSE06": -147, "DD-r²SCAN": -161, "r²SCAN": -145}}}}], "levels": [{"transition": "(0/-1)", "above_the_valence_band_eV": {"HSE06": 2.11, "DD-r²SCAN": 2.66, "r²SCAN": 1.97}, "growth_of_its_distance_from_the_valence_band_meV_per_GPa": {"HSE06": 38, "DD-r²SCAN": 40, "r²SCAN": 41}, "growth_of_its_distance_from_the_conduction_band_meV_per_GPa": {"HSE06": 20, "DD-r²SCAN": 23, "r²SCAN": 25}}, {"transition": "(-1/-2)", "above_the_valence_band_eV": {"HSE06": 3.78, "DD-r²SCAN": 4.47, "r²SCAN": 3.45}, "growth_of_its_distance_from_the_valence_band_meV_per_GPa": {"HSE06": 39, "DD-r²SCAN": 39, "r²SCAN": 41}, "growth_of_its_distance_from_the_conduction_band_meV_per_GPa": {"HSE06": 19, "DD-r²SCAN": 25, "r²SCAN": 26}}], "agreement_of_the_methods": "Each of the defect's volumes and slopes has 3 methods. Of the 15 that aren't close to zero, they agree on every sign, and their range is a median 10% of the largest size. They agree on the order of the charges' volumes.", "series_in_HSE06": {"hydrostatic_pressure": {"volume_change_%": [-1.5, 0.0, 1.5], "pressure_GPa": [2.08, 0.0, -2.21], "band_gap_eV": [6.716, 6.587, 6.467], "charge_0": {"change_in_formation_energy_meV": [49, 0, -58], "mean_distance_from_Mn_to_its_1_nearest_O_Å": [1.769, 1.77, 1.772]}, "charge_-1": {"change_in_formation_energy_meV": [133, 0, -138], "mean_distance_from_Mn_to_its_1_nearest_O_Å": [1.809, 1.81, 1.812]}, "charge_-2": {"change_in_formation_energy_meV": [214, 0, -222], "mean_distance_from_Mn_to_its_1_nearest_O_Å": [1.919, 1.92, 1.921]}, "(0/-1)_above_the_valence_band_eV": [2.191, 2.107, 2.027], "(-1/-2)_above_the_valence_band_eV": [3.864, 3.783, 3.699]}, "biaxial_strain_on_(0 0 1)": {"strain_%": [-2.0, -1.0, 0.0, 1.0, 2.0], "stress_GPa": [-6.86, -3.59, 0.0, 3.87, 7.85], "volume_change_per_unit_strain": 1.71, "band_gap_eV": [6.892, 6.735, 6.587, 6.447, 6.306], "rise_of_the_valence_top_beyond_its_mean_slope_meV": [-27, -7, 0, -6, -22], "charge_0": {"change_in_formation_energy_meV": [94, 61, 0, -100, -270], "mean_distance_from_Mn_to_its_1_nearest_O_Å": [1.752, 1.76, 1.77, 1.776, 1.766]}, "charge_-1": {"change_in_formation_energy_meV": [344, 178, 0, -195, -410], "mean_distance_from_Mn_to_its_1_nearest_O_Å": [1.796, 1.803, 1.81, 1.819, 1.83]}, "charge_-2": {"change_in_formation_energy_meV": [498, 254, 0, -273, -574], "mean_distance_from_Mn_to_its_1_nearest_O_Å": [1.919, 1.919, 1.92, 1.921, 1.924]}, "(0/-1)_above_the_valence_band_eV": [2.357, 2.224, 2.107, 2.012, 1.966], "(-1/-2)_above_the_valence_band_eV": [3.937, 3.859, 3.783, 3.705, 3.619]}, "uniaxial_stress_along_[1 0 0]": {"strain_%": [-1.0, 0.0, 1.0], "stress_GPa": [-2.97, 0.0, 3.0], "volume_change_per_unit_strain": 0.53, "band_gap_eV": [6.659, 6.587, 6.501], "charge_0": {"change_in_formation_energy_meV": [49, 0, -66], "mean_distance_from_Mn_to_its_1_nearest_O_Å": [1.76, 1.77, 1.779]}, "charge_-1": {"change_in_formation_energy_meV": [75, 0, -90], "mean_distance_from_Mn_to_its_1_nearest_O_Å": [1.804, 1.81, 1.818]}, "charge_-2": {"change_in_formation_energy_meV": [138, 0, -156], "mean_distance_from_Mn_to_its_1_nearest_O_Å": [1.919, 1.92, 1.921]}, "(0/-1)_above_the_valence_band_eV": [2.133, 2.107, 2.083], "(-1/-2)_above_the_valence_band_eV": [3.845, 3.783, 3.717]}}, "run_times": ["HSE06 relaxation and search for lower states of the perfect supercell, in the DFT code (160 atoms): 24 s on one H200.", "HSE06 relaxation and search for lower states, in the DFT code, 4 runs (160 atoms): 33 to 43 s each on one H100.", "HSE06 relaxations and searches for lower states under strain of the perfect supercell, in the DFT code, 3 runs (160 atoms): 44 to 80 s each on one H200.", "HSE06 relaxations and searches for lower states under strain, in the DFT code, 3 runs (160 atoms): 148 to 244 s each on one H100.", "DD-r²SCAN relaxation and search for lower states of the perfect supercell, in the DFT code (160 atoms): 47 s on one H200.", "DD-r²SCAN relaxation and search for lower states, in the DFT code, 3 runs (160 atoms): 43 to 55 s each on one H100.", "r²SCAN relaxation and search for lower states of the perfect supercell, in the DFT code (160 atoms): 101 s on 8 vCPUs (AMD EPYC).", "r²SCAN relaxation and search for lower states, in the DFT code, 3 runs (160 atoms): 234 to 864 s each on 8 vCPUs (Intel Xeon)."]}